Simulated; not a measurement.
{"formula": "Sr3LuRhO6", "space_group": "R-3c", "property": "effective masses", "method": {"name": "r²SCAN without spin–orbit coupling or phonons, as the bare bands' conductivity masses, averaged over each edge's carriers at 300 K", "program": "The DFT code and BoltzTraP2 26.3.1"}, "notes": ["A carrier's mass is the harmonic mean over directions.", "The distance to the next band is the least at one k-point, among the states within 0.1 eV of the edge.", "r²SCAN puts lutetium's filled 4f level too high, so it may form the valence top here or mix into it, where a real crystal's doesn't.", "Coordinates of k are in the reciprocal axes of the conventional cell.", "The remaining notes are on the crystal's structure and ground state.", "In our tests on compounds of Rh, Ir, Pd, Pt or Au with oxygen or a halogen, the gap in r²SCAN was typically 30 to 50% narrower than HSE06's, which may itself be too wide."], "caution": "Some of these results are doubtful; see the notes after them.", "structure": {"cell": {"a": 9.742, "c": 11.246}, "sites": [["Sr", "18e", 0.3694, 0, 0.25], ["Lu", "6a", 0, 0, 0.25], ["Rh", "6b", 0, 0, 0], ["O", "36f", 0.0214, 0.1768, 0.3853]], "relaxed_in": "r²SCAN", "starting_structure": "a guess, made by putting other elements into another crystal's structure, and relaxing or resizing it with learned potentials"}, "values": {"electron_mass_mₑ": 6.2, "electron_masses_by_direction_mₑ": {"in the ab plane": 7.3, "along c": 4.7}, "electron_density_of_states_mass_mₑ": 15, "effective_density_of_conduction_states_at_300_K_per_cm3": 1.5e+21, "conduction_bottom_at": "near k = (0.46, 0, 0.22)", "distance_to_the_next_conduction_band_eV": 0.0, "hole_mass_mₑ": 2.3, "hole_masses_by_direction_mₑ": {"in the ab plane": 4.2, "along c": 1.2}, "hole_density_of_states_mass_mₑ": 2.5, "effective_density_of_valence_states_at_300_K_per_cm3": 9.9e+19, "valence_top_at": "Γ", "distance_to_the_next_valence_band_eV": 0.14}, "ground_state": {"method": "r²SCAN", "program": "dft", "energy_above_hull_meV_per_atom": 0, "magnetic_order": "none"}, "notes_on_the_results": {"on_the_method": {"known_error": "We have no test on bands as narrow as its electrons', whose masses depend strongly on the functional, and whose real carriers often hop as small polarons."}}, "run_times": {"this_property": ["r²SCAN single point with band energies, 2 runs (22 atoms, 32 k-points): 6 s (bands at 1 k-point) and 14 s (bands at 28 k-points) on 4 vCPUs (Intel Xeon).", "r²SCAN single point with band energies, 4 runs (22 atoms, 32 k-points): from 24 s (bands at 176 k-points) to 66 s (bands at 320 k-points) on 16 vCPUs (Intel Xeon), summing to 3.0 min.", "BoltzTraP2, band interpolation and Boltzmann transport (22 atoms, 10 bands, 427 irreducible k-points): 5 s on 4 vCPUs (Intel Xeon).", "Together these used 50 vCPU-minutes."]}}